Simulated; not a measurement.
{"formula": "SbSiSe3", "space_group": "R-3", "property": "infrared spectrum", "method": {"name": "r²SCAN+rVV10, from the harmonic vibrations at Γ and the Born charges, with the response to a field in r²SCAN", "program": "dft", "known_error": "In our tests of r²SCAN on 200 measured infrared and Raman lines of 41 crystals, half of the frequencies were within 1.6% and nine in ten within 7%, soft ones worst, but no intensity was compared with a measurement."}, "notes": ["By symmetry, the optical modes are 5Ag + 5Eg, seen in Raman spectra alone; and 4Au + 4Eu, seen in infrared spectra alone.", "Only a few kinds of bond are examined in naming a mode's motion, so it may also stretch others.", "The lines are at their harmonic, transverse frequencies. Stability away from Γ wasn't calculated. Intensities are areas, averaged over directions and for a mole of the formula as it's written. A relative one has the largest as 100, and is null where symmetry forbids the line. Brackets give the direction of the field that is absorbed. Only the main shares of the kinetic energy are given.", "The values leave out spin–orbit coupling.", "The remaining notes are on the crystal's structure and ground state.", "Without spin–orbit coupling, a narrow gap in r²SCAN+rVV10 of a compound of Sb, Te, Hg or Tl can be too wide as well as too narrow."], "caution": "Some of these results are doubtful; see the notes after them.", "values": {"infrared_active_lines": 8, "strongest_line_cm-1": 92, "its_intensity_km_per_mol": 1092, "total_intensity_km_per_mol": 2212, "highest_polar_longitudinal_frequency_cm-1": 421, "lines": [{"frequency_cm-1": 36, "symmetry": "Ag", "relative_intensity": null, "raman_active": true, "kinetic_energy": "Sb 99%", "motion": "stretches Sb–Se"}, {"frequency_cm-1": 57, "symmetry": "Ag", "relative_intensity": null, "raman_active": true, "kinetic_energy": "Se 99%", "motion": "turns Si₂Se₆ groups"}, {"frequency_cm-1": 92, "symmetry": "Eu (⊥ c)", "relative_intensity": 100, "raman_active": false, "kinetic_energy": "Se 63%, Sb 36%", "motion": "stretches Sb–Se"}, {"frequency_cm-1": 93, "symmetry": "Eg", "relative_intensity": null, "raman_active": true, "kinetic_energy": "Se 78%, Sb 22%", "motion": "bends Si₂Se₆ groups"}, {"frequency_cm-1": 105, "symmetry": "Eu (⊥ c)", "relative_intensity": 12, "raman_active": false, "kinetic_energy": "Se 61%, Sb 31%"}, {"frequency_cm-1": 107, "symmetry": "Eg", "relative_intensity": null, "raman_active": true, "kinetic_energy": "Se 79%"}, {"frequency_cm-1": 112, "symmetry": "Au (∥ c)", "relative_intensity": 0, "raman_active": false, "kinetic_energy": "Se 35%, Si 33%, Sb 32%"}, {"frequency_cm-1": 120, "symmetry": "Au (∥ c)", "relative_intensity": 0, "raman_active": false, "kinetic_energy": "Se 99%", "motion": "bends Si₂Se₆ groups"}, {"frequency_cm-1": 130, "symmetry": "Eg", "relative_intensity": null, "raman_active": true, "kinetic_energy": "Sb 64%, Se 35%", "motion": "stretches Sb–Se"}, {"frequency_cm-1": 141, "symmetry": "Eu (⊥ c)", "relative_intensity": 2, "raman_active": false, "kinetic_energy": "Se 97%", "motion": "bends Si₂Se₆ groups"}, {"frequency_cm-1": 143, "symmetry": "Eg", "relative_intensity": null, "raman_active": true, "kinetic_energy": "Se 93%", "motion": "bends Si₂Se₆ groups"}, {"frequency_cm-1": 149, "symmetry": "Ag", "relative_intensity": null, "raman_active": true, "kinetic_energy": "Se 99%", "motion": "bends Si₂Se₆ groups"}, {"frequency_cm-1": 191, "symmetry": "Au (∥ c)", "relative_intensity": 4, "raman_active": false, "kinetic_energy": "Se 69%, Sb 31%", "motion": "stretches Sb–Se"}, {"frequency_cm-1": 200, "symmetry": "Ag", "relative_intensity": null, "raman_active": true, "kinetic_energy": "Se 98%", "motion": "stretches Si–Se symmetrically"}, {"frequency_cm-1": 285, "symmetry": "Au (∥ c)", "relative_intensity": 0, "raman_active": false, "kinetic_energy": "Si 59%, Se 36%", "motion": "stretches Si–Se symmetrically"}, {"frequency_cm-1": 390, "symmetry": "Eg", "relative_intensity": null, "raman_active": true, "kinetic_energy": "Si 84%, Se 15%", "motion": "stretches Si–Se antisymmetrically"}, {"frequency_cm-1": 403, "symmetry": "Eu (⊥ c)", "relative_intensity": 84, "raman_active": false, "kinetic_energy": "Si 82%, Se 17%", "motion": "stretches Si–Se antisymmetrically"}, {"frequency_cm-1": 542, "symmetry": "Ag", "relative_intensity": null, "raman_active": true, "kinetic_energy": "Si 98%", "motion": "stretches Si–Si"}]}, "structure": {"cell": {"a": 6.701, "c": 20.375}, "sites": [["Sb", "6c", 0, 0, 0.1663], ["Si", "6c", 0, 0, 0.4439], ["Se", "18f", 0.0004, 0.3259, 0.5902]], "relaxed_in": "r²SCAN+rVV10", "starting_structure": "a guess, made by putting other elements into a known structure and scaling its cell"}, "ground_state": {"method": "r²SCAN+rVV10", "program": "dft", "energy_above_hull_meV_per_atom": 24, "magnetic_order": "none"}, "notes_on_the_results": {"notes": ["The second strongest line, at 403 cm⁻¹, is 84% as strong as the strongest, so a small error could make them change places.", "The Born charges, as means over directions and each element's atoms, are 4.79 for Sb, 2.16 for Si and −2.32 for Se. A line's dipole needn't follow from the mean Born charges, since their principal values run from 1.98 to 6.20 for Sb, from −0.11 to 3.30 for Si and from −3.62 to −0.42 for Se."]}, "run_times": {"this_property": ["r²SCAN+rVV10 finite-difference Γ-point phonons with their ground state (10 atoms, 196 k-points): 1.7 min on 16 vCPUs (AMD EPYC).", "r²SCAN DFPT permittivity and Born charges with their ground state (10 atoms, 196 k-points, 8×8×8 k-mesh for the density and further k-points of its own for the field's response): 3.0 min on 16 vCPUs (AMD EPYC).", "Together these used 76 vCPU-minutes."]}}